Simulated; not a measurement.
{"formula": "Ba6PtCu", "space_group": "P-31c", "property": "Bader charges", "method": {"name": "r²SCAN, with Bader's analysis of the density", "program": "our DFT code", "known_error": "In our tests on over 100 crystals, our DFT code's and VASP's mean charges of an element differed by 0.01 e in the median, and by about 0.3 e at most, in perchlorates, where our DFT code's match a calculation with all the electrons."}, "notes": ["A Bader charge is not an oxidation state: in a salt it's usually smaller, and in an alloy it also counts how the atoms share the space.", "Our own script averages the atoms' charges, and gives any maximum of the density on a bond between two like atoms of a non-metal or metalloid to those atoms.", "The values leave out spin–orbit coupling.", "The remaining notes are on the crystal's structure and ground state.", "r²SCAN can give a metal moments that are too large, or that the real one lacks, and can choose the wrong order."], "caution": "Some of these results are doubtful; see the notes after them.", "structure": {"cell": {"a": 7.922, "c": 15.113}, "sites": [["Ba", "12i", 0.0061, 0.3256, 0.1217], ["Pt", "2b", 0, 0, 0], ["Cu", "2c", "1/3", "2/3", 0.25]], "relaxed_in": "r²SCAN", "starting_structure": "a guess, made by putting other elements into a known structure and scaling its cell"}, "values": {"mean_charges_e": null}, "ground_state": {"method": "r²SCAN", "program": "our DFT code", "energy_above_hull_meV_per_atom": 32, "magnetic_order": "ferromagnetic", "kind_of_order_is_decided_in_this_method": false}, "notes_on_the_results": {"notes": ["A run for this analysis departs from the ground state's: a moment differs by 0.48 μB. So one of the two isn't converged, or they are in different states. For that reason its figures, which follow, don't count as the crystal's values.", "Bader charges, in e, as each element's mean: Ba +0.62, Pt −2.11 and Cu −1.63.", "The atoms' regions have mean volumes, in Å³, of: Ba 51.9, Pt 50.4 and Cu 49.1.", "The remaining notes are on the crystal's structure and ground state.", "The magnetic order is undecided, since a rougher run with opposed spins, which are slight within the atomic spheres, ended near or below parallel spins and wasn't followed up."]}, "run_times": {"this_property": ["Our DFT code, r²SCAN single point with Bader charges, 2 runs (16 atoms, 150 k-points, spin-polarised): 2.6 to 3.5 min each on 16 vCPUs (Intel Xeon)."]}}